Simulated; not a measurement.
{"formula": "FrIn(SeO4)2", "space_group": "P-3", "property": "orbital make-up of the electronic states", "method": {"name": "r²SCAN, with Löwdin's projections of the states", "program": "our DFT code", "known_error": "In our tests on 61 crystals, our DFT code and VASP agreed within 0.05 eV on a centre and 1 point on a share nine times in ten, but another choice of orbitals often changes a share by 10 to 60% of itself, and typically moves a centre by 0.1 eV, or by 0.3 for an early metal's d and 0.7 for a metal's p."}, "notes": ["Our DFT code projects the states on free atoms' orbitals, made orthogonal by Löwdin's method, and our own script averages over energy, so counts and shares are approximate.", "A shell's centre is the mean energy of the middle 80% of its filled states, over all its element's atoms, and its marks are the means around their 10% and 90% points. Its count includes its share of the bonds, so a formally empty shell has one too.", "What a shell has below the lowest energy that is counted, as in the 2s bands of N, O and F, is left out, so its count can be short.", "Energies are from the valence-band top, and states are counted down to −12 eV, or −17 for In 5s. A shell may have gaps between its marks, so its centre is a mean and needn't be a level. Weight in a distant band can pull a mark far out, and the centre too.", "The shares of the highest filled and the lowest empty state are means over any states that are degenerate with them. Those within 0.3 eV can differ, since a flatter band nearby can outweigh that state.", "These states are calculated without spin–orbit coupling, which would split In 5p and Se 4p.", "The remaining notes are on the crystal's structure and ground state.", "Nearly all the compounds of Fr from which the hull is built are copies of like elements' compounds, so a missing competing phase is likelier than usual.", "The gap in r²SCAN is typically 20 to 30% too narrow, by our tests."], "caution": "Some of these results are doubtful; see the notes after them.", "values": {"filled_shells": {"In 5s": {"electrons_per_atom": 0.5, "centre_eV": -5.91, "lower_mark_eV": -9.7, "upper_mark_eV": -2.4}, "In 5p": {"electrons_per_atom": 0.7, "centre_eV": -4.47, "lower_mark_eV": -8.9, "upper_mark_eV": -1.6}, "Se 4p": {"electrons_per_atom": 1.4, "centre_eV": -5.03, "lower_mark_eV": -6.2, "upper_mark_eV": -2.9}, "O 2p": {"electrons_per_atom": 4.9, "centre_eV": -1.91, "lower_mark_eV": -5.7, "upper_mark_eV": -0.2}}, "shares_within_0.3_eV_of_the_valence_band_top_percent": {"O 2p": 97, "the rest": 3}, "shares_within_0.3_eV_of_the_conduction_band_bottom_percent": {"O 2p": 30, "In 5s": 25, "In 5p": 1, "Se 4p": 1, "the rest": 44}, "shares_of_the_highest_filled_state_percent": {"O 2p": 97, "the rest": 3}, "shares_of_the_lowest_empty_state_percent": {"O 2p": 27, "In 5s": 24, "the rest": 49}}, "structure": {"cell": {"a": 5.169, "c": 9.37}, "sites": [["Fr", "1a", 0, 0, 0], ["In", "1b", 0, 0, 0.5], ["Se", "2d", "1/3", "2/3", 0.3044], ["O", "2d", "1/3", "2/3", 0.1316], ["O", "6g", 0.0447, 0.352, 0.3624]], "relaxed_in": "r²SCAN", "starting_structure": "a guess, made by putting other elements into another crystal's structure, with its cell estimated from like compounds, by learned potentials and a fit to DFT's volumes"}, "ground_state": {"method": "r²SCAN", "program": "our DFT code", "energy_above_hull_meV_per_atom": 0, "magnetic_order": "none"}, "notes_on_the_results": {"notes": ["The rest of the states lies in shells that aren't named, such as most elements' outer s, or in no orbital, as between the atoms. At the conduction-band bottom it is so large that the named shells are a poor description. Most metals' empty p shells aren't projected on, so their neighbours' counts and shares take in part of that weight."]}, "run_times": {"this_property": ["Our DFT code, r²SCAN single point with density of states (12 atoms, 108 k-points, 1,014-point k-mesh for the density of states): 18 s on 16 vCPUs (Intel Xeon)."]}}